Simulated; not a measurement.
{"property": "local vibrational modes of a defect", "host": "zinc-blende GaAs", "formula": "GaAs", "defect": "O on a site of As paired with Si on a site of Ga", "symbol": "O_As–Si_Ga", "charge": "+2", "space_group_of_the_host": "F-43m", "series": ["Local modes of O on a site of As paired with another defect, in zinc-blende GaAs", "Local modes of O_As–Si_Ga in zinc-blende GaAs, by charge", "Local modes of O_As–Si_Ga(+2) across hosts"], "method": "Every value is calculated by DFT, and not measured, in the plane-wave PAW program VASP 6.6.1, and is in the meta-GGA r²SCAN unless it's under another method's name. The cell has 64 sites, on the lattice of r²SCAN in our DFT code, with a shifted 2×2×2 k-mesh, a cutoff of 500 eV and the PAW files As_GW, Ga_d_GW, O_GW_new and Si. Its charge has a uniform background, and its forces no correction for that. Each run began with a rough one in PBEsol, from neutral atoms, whose mismatch in charge can set off a BRMIX warning there. The form and spin that it starts from were the lowest at this charge in HSE06, in a search of many sites, shapes and spins in our DFT code, on an earlier build, in which this charge is stable for some Fermi levels. That leaves out states whose carrier spreads into the host's bands. Such a search misses a lower form in about 4% of cases. r²SCAN relaxed that start, and moved each light atom (Si#2 and O#1) by ±0.02 Å along three axes. The other force constants began as the perfect supercell's in r²SCAN, with guessed springs for new bonds. Those that a local mode needs were then calculated, by further moves along it, until at least 95% of it lay along calculated moves. That analysis is by our own code. To compare methods, r²SCAN, the screened hybrid HSE06 and the GGAs PBEsol and RPBE were each set to relax the defect in a cell of 64 sites with one k-point, and to move it there along the highest of those modes, up to three (only the highest of a degenerate set), allowing for a small change in their shape. All keep that one lattice. Each method's own would change its values. There is no dispersion term, spin–orbit coupling, temperature or zero-point expansion of the lattice.", "lab_check": "For modes of heavier atoms, r²SCAN passed a check against 45 measured lines in semiconductors, with none in an oxide. It found no mode for one. Its harmonic values of the rest were 2.0% off on average and 9% at worst, and its changes between defects in one host were 8% off, with the right sign in 269 of the 270 that were over 3%. HSE06 was about 2% off, and PBEsol and RPBE 3 to 4% too low. Over both H and heavier atoms, 45 isotope shifts were 4.6% off. Most of the measured lines were read in abstracts, reviews and tables, and no mode in a gap of the host's bands was among them.", "known_error": "No larger cell was tried in this host. In silicon, a cell of this size with this k-mesh mostly gave wavenumbers up to 3% lower than one of 216 sites, and another structure for H beside Pt or Ag. Harder PAW files at 950 eV changed 115 defects' modes by 0.5% on average and 7% at most. Moving every atom changed three defects' by at most 0.2%. A mode near a band's edge can count as local in one cell and not in another, and one can be missed if it's weakly localised, above all in a gap, or if it lies mostly on a displaced neighbour. Under 1,000 cm⁻¹ HSE06's values, which come from its forces, are now and then rough. ", "definitions": "A local mode here lies outside the perfect crystal's phonon bands (over 1% above their top, or in a gap and 2.5% clear of them), and has at least 30% of its kinetic energy on the light atoms and their neighbours. The defect's other atoms may have modes of their own, which are given apart, and only where they were calculated and lie over 2% above the bands. The point group is that of the atoms within about 3 Å of the defect, to 0.05 Å. Modes that it makes degenerate are given as one, at their mean, since the cell's shape and its k-points can split them, and can lower the point group too. Wavenumbers are harmonic unless they're called anharmonic, and are for each element's commonest isotope. Whether a mode shows in infrared absorption or Raman scattering isn't calculated. A light atom's force constants and own wavenumbers are with every other atom held, along its three principal axes, and aren't lines of a spectrum. Its quartiles are those of the wavenumbers among which its kinetic energy along that axis is shared once all atoms move. Inside the host's bands these are rough, since they rest mostly on the perfect crystal's force constants, and are no sharp lines. A small v is a vacancy.", "structure_in_r²SCAN": {"shape": "One O lies 0.81 Å from a 4-fold site of As, with 1 Si at 1.63 Å and 1 Ga at 1.98 Å. One Si lies 0.33 Å from a 4-fold site of Ga, with 1 O at 1.63 Å and 3 As at 2.40 to 2.49 Å. Those two atoms are 1.63 Å apart.", "point_group": "Cs", "atoms_Å": {"O#1": "0.000 0.000 0.000", "Si#2": "1.045 -1.049 0.690", "Ga#3": "-1.314 1.310 0.692", "As#4": "2.638 0.126 2.042", "As#5": "-0.131 -2.643 2.041", "As#6": "2.513 -2.518 -0.687"}, "largest_force_left_eV/Å": 0.007}, "electrons_in_r²SCAN": {"net_spin_μB": 0, "least_gap_within_one_spin_at_the_k_point_eV": 1.39, "energies_of_other_net_spins_above_it_unrelaxed_with_64_sites_and_one_k_point_eV": {"2 μB": 1.4}}, "top_of_the_host's_phonon_bands_in_r²SCAN": "285 cm⁻¹, from the force constants of a perfect cell of 216 sites. Those lack the long-range field of the longest longitudinal optical waves, which may lie higher, or in a gap. Without that field a gap among the optical bands can also close, and a mode in it then isn't listed.", "local_modes": [{"r²SCAN_wavenumber_cm⁻¹": 849, "degeneracy": 1, "lies": "198% above the host's phonon bands", "motion": "It's shared by O#1 and Si#2.", "shares_of_its_kinetic_energy": {"O#1": 0.64, "Si#2": 0.36}, "moves_for_a_longest_of_1": {"O#1": "-0.66 0.66 -0.36", "Si#2": "0.36 -0.36 0.24"}, "changes_of_bonds_with_those_moves": {"O#1–Si#2": 1.56, "Si#2–As#4": -0.2, "Si#2–As#5": -0.2, "Si#2–As#6": -0.3, "O#1–Ga#3": -0.75}, "direction_of_O#1's_move": "14° from a ⟨111⟩ direction", "isotopes_in_r²SCAN": [{"change": "³⁰Si in place of ²⁸Si at Si#2", "wavenumber_cm⁻¹": 839, "shift_cm⁻¹": -10.1}, {"change": "¹⁸O in place of ¹⁶O at O#1", "wavenumber_cm⁻¹": 819, "shift_cm⁻¹": -30.8}], "by_method_with_64_sites_and_one_k_point_cm⁻¹": {"r²SCAN": 850, "HSE06": 866, "PBEsol": 827, "RPBE": 797}, "methods'_range_as_%_of_their_mean": 8.3}, {"r²SCAN_wavenumber_cm⁻¹": 394, "degeneracy": 1, "lies": "38% above the host's phonon bands", "shares_of_its_kinetic_energy": {"Si#2": 0.8, "O#1": 0.07, "As#4": 0.06, "As#5": 0.05}, "moves_for_a_longest_of_1": {"O#1": "0.21 0.32 0.09", "Si#2": "-0.70 -0.70 -0.10", "As#4": "0.11 0.11 0.07", "As#5": "0.10 0.10 -0.05"}, "changes_of_bonds_with_those_moves": {"Si#2–As#4": 1.03, "Si#2–As#5": -0.9, "O#1–Ga#3": -0.12}, "direction_of_Si#2's_move": "6° from a ⟨110⟩ direction", "isotopes_in_r²SCAN": [{"change": "³⁰Si in place of ²⁸Si at Si#2", "wavenumber_cm⁻¹": 384, "shift_cm⁻¹": -10.7}, {"change": "¹⁸O in place of ¹⁶O at O#1", "wavenumber_cm⁻¹": 393, "shift_cm⁻¹": -1.4}], "by_method_with_64_sites_and_one_k_point_cm⁻¹": {"r²SCAN": 397, "HSE06": 411, "PBEsol": 387, "RPBE": 394}, "methods'_range_as_%_of_their_mean": 6.1}, {"r²SCAN_wavenumber_cm⁻¹": 394, "degeneracy": 1, "lies": "38% above the host's phonon bands", "shares_of_its_kinetic_energy": {"Si#2": 0.46, "O#1": 0.42, "Ga#3": 0.05, "As#5": 0.03}, "moves_for_a_longest_of_1": {"O#1": "0.50 -0.42 -0.76", "Si#2": "-0.08 -0.10 0.78", "Ga#3": "-0.10 0.10 0.08", "As#4": "-0.03 -0.02 -0.07", "As#5": "0.05 0.06 -0.09", "As#6": "0.00 0.01 -0.08"}, "changes_of_bonds_with_those_moves": {"Si#2–As#4": -0.4, "Si#2–As#5": -0.66, "Si#2–As#6": 0.45, "O#1–Ga#3": 1.03}, "direction_of_Si#2's_move": "10° from a ⟨100⟩ direction", "isotopes_in_r²SCAN": [{"change": "³⁰Si in place of ²⁸Si at Si#2", "wavenumber_cm⁻¹": 388, "shift_cm⁻¹": -5.9}, {"change": "¹⁸O in place of ¹⁶O at O#1", "wavenumber_cm⁻¹": 384, "shift_cm⁻¹": -9.1}], "by_method_with_64_sites_and_one_k_point_cm⁻¹": {"r²SCAN": 399, "HSE06": 402, "PBEsol": 385, "RPBE": 385}, "methods'_range_as_%_of_their_mean": 4.3}, {"r²SCAN_wavenumber_cm⁻¹": 329, "degeneracy": 1, "lies": "15% above the host's phonon bands", "shares_of_its_kinetic_energy": {"Si#2": 0.6, "O#1": 0.16, "Ga#3": 0.1, "As#6": 0.06}, "moves_for_a_longest_of_1": {"O#1": "-0.48 0.48 0.10", "Si#2": "-0.63 0.62 0.47", "Ga#3": "0.18 -0.18 -0.07", "As#4": "0.05 -0.08 -0.03", "As#5": "0.08 -0.05 -0.03", "As#6": "0.12 -0.12 -0.10"}, "changes_of_bonds_with_those_moves": {"Si#2–As#4": -0.17, "Si#2–As#5": -0.18, "Si#2–As#6": 1.19, "O#1–Ga#3": -0.93}, "direction_of_Si#2's_move": "7° from a ⟨111⟩ direction", "isotopes_in_r²SCAN": [{"change": "³⁰Si in place of ²⁸Si at Si#2", "wavenumber_cm⁻¹": 322, "shift_cm⁻¹": -6.7}, {"change": "¹⁸O in place of ¹⁶O at O#1", "wavenumber_cm⁻¹": 325, "shift_cm⁻¹": -3.5}]}], "light_atoms_in_r²SCAN": [{"atom": "Si#2", "neighbours_Å": {"O#1": 1.633, "As#4": 2.397, "As#5": 2.398, "As#6": 2.492}, "principal_axes": [{"axis": "-0.64 0.64 -0.43", "force_constant_eV/Å²": 31.7, "own_wavenumber_cm⁻¹": 555, "quartiles_cm⁻¹": [250, 330, 850]}, {"axis": "0.71 0.71 0.01", "force_constant_eV/Å²": 13.2, "own_wavenumber_cm⁻¹": 359, "quartiles_cm⁻¹": [390, 390, 390]}, {"axis": "-0.31 0.30 0.90", "force_constant_eV/Å²": 11.0, "own_wavenumber_cm⁻¹": 326, "quartiles_cm⁻¹": [280, 330, 390]}]}, {"atom": "O#1", "neighbours_Å": {"Si#2": 1.633, "Ga#3": 1.981}, "angle_between_them_°": 135, "principal_axes": [{"axis": "-0.67 0.67 -0.32", "force_constant_eV/Å²": 28.9, "own_wavenumber_cm⁻¹": 702, "quartiles_cm⁻¹": [330, 850, 850]}, {"axis": "-0.23 0.23 0.95", "force_constant_eV/Å²": 5.45, "own_wavenumber_cm⁻¹": 304, "quartiles_cm⁻¹": [230, 280, 390]}, {"axis": "0.71 0.71 0.00", "force_constant_eV/Å²": 3.07, "own_wavenumber_cm⁻¹": 228, "quartiles_cm⁻¹": [190, 220, 240]}]}], "bonds_by_method_with_64_sites_and_one_k_point_Å": {"O#1–Si#2": {"r²SCAN": 1.634, "HSE06": 1.628, "PBEsol": 1.645, "RPBE": 1.656}}, "host_crystal": {"primitive_cell_Å": ["2.8340 -2.8341 0.0000", "-2.8340 0.0000 -2.8340", "2.8340 2.8341 0.0000"], "supercell_matrices": {"64 sites": [[2, 4, 2], [2, 0, 2], [2, 0, -2]]}}, "run_times": ["r²SCAN relaxation, force constants and local modes, in VASP, in the small cell, on a 2×2×2 k-mesh (64 atoms): 6,820 s on 32 vCPUs (AMD EPYC).", "r²SCAN relaxation and displacements, in VASP, in the small cell (64 atoms): 1,456 s on 16 vCPUs (AMD EPYC).", "HSE06 relaxation and displacements, in VASP, in the small cell (64 atoms): 2,422 s on 32 vCPUs (AMD EPYC).", "PBEsol relaxation and displacements, in VASP, in the small cell (64 atoms): 515 s on 16 vCPUs (Intel Xeon).", "RPBE relaxation and displacements, in VASP, in the small cell (64 atoms): 701 s on 16 vCPUs (AMD EPYC).", "r²SCAN single point at another spin, in VASP, in the small cell (64 atoms): 193 s on 32 vCPUs (Intel Xeon)."]}